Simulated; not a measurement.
{"formula": "Sr2Cu3Si5", "space_group": "Ibam", "property": "plasma frequency and Fermi velocity", "method": {"name": "r²SCAN", "program": "The DFT code and BoltzTraP2 26.3.1", "known_error": "In our tests on 28 metals, its plasma frequencies missed the measured ones by 13% in the median and were mostly too high, most of all in the magnets Fe and FeSn, at 1.7 and 2.6 times the measured."}, "notes": ["BoltzTraP2 interpolated the bands from 11397 irreducible k-points. The sums over the Fermi surface are at 300 K, without spin–orbit coupling. The plasma frequency is Drude's, unscreened. All electrons are taken to have one mean free path λ, which isn't calculated. Correlations that make electrons heavier are left out."], "structure": {"cell": {"a": 10.177, "b": 11.729, "c": 5.836}, "sites": [["Sr", "8j", 0.2459, 0.3756, 0], ["Cu", "4a", 0, 0, 0.25], ["Cu", "8j", 0.1232, 0.6295, 0], ["Si", "4b", 0.5, 0, 0.25], ["Si", "8g", 0, 0.2435, 0.25], ["Si", "8j", 0.1346, 0.1214, 0]], "relaxed_in": "r²SCAN", "starting_structure": "a guess, made by putting other elements into a known structure and scaling its cell"}, "values": {"plasma_frequency_eV": 3.75, "rms_fermi_velocity_1e5_m_per_s": 6.63, "resistivity_times_mean_free_path_1e-16_ohm_m2": 25.4, "lowest_plasma_frequency_eV": 2.74, "highest_plasma_frequency_eV": 4.79, "resistivity_times_mean_free_path_along_best_axis_1e-16_ohm_m2": 16.1, "resistivity_times_mean_free_path_along_worst_axis_1e-16_ohm_m2": 44.2}, "ground_state": {"method": "r²SCAN", "program": "dft", "energy_above_hull_meV_per_atom": 50, "magnetic_order": "none"}, "notes_on_the_results": {"notes": ["The plasma frequency is 4.79 eV along c, 3.41 along b and 2.74 along a, with a root mean square of 3.75. On their own k-mesh, these sums have 0.21 states per eV and atom at the Fermi level.", "The resistivity times λ is 16.1 × 10⁻¹⁶ Ω m² along c, 29.9 along b and 44.2 along a, with a harmonic mean of 25.4.", "The remaining notes are on the crystal's structure and ground state.", "The crystal's relaxation began in space group C2/c with 20 atoms in the primitive cell, and ended within 0.03 Å of the higher symmetry of space group Ibam."]}, "run_times": {"this_property": ["r²SCAN single point with band energies, 28 runs (20 atoms, 144 k-points): from 13 s (bands at 72 k-points) to 99 s (bands at 814 k-points) on 16 vCPUs, summing to 24 min.", "BoltzTraP2, band interpolation and Boltzmann transport, 4 runs (20 atoms): from 3 s (5 bands, 72 irreducible k-points) to 9 s (6 bands, 1,256 irreducible k-points) on 4 vCPUs (Intel Xeon), summing to 23 s.", "BoltzTraP2, band interpolation and Boltzmann transport, 2 runs (20 atoms, 6 bands): 28 s (3,416 irreducible k-points) and 6.5 min (11,397 irreducible k-points) on 32 vCPUs (AMD EPYC).", "Together these used 10 vCPU-hours."]}}